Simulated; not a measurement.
{"title": "Diffusion of Cl through IrAl, as an interstitial", "series": ["Cl in intermetallic compounds, between the sites", "Light impurities in IrAl, between the sites"], "method": "Plane-wave PAW DFT in VASP 6.6.1, in a neutral periodic cell of the ideal crystal, of fixed size, with no spin–orbit coupling. The supercells have no spin, though PBEsol tested the guest's main structures for a moment. The learned potentials PET-OMat-S 1.0 and PET-MAD-S 1.6 proposed structures and shaped the optimiser's steps, and give none of the values. r²SCAN relaxed them with quicker settings: a coarse 2×2×2 k-mesh, a smearing of 0.2 eV, a cutoff of 400 eV, and softer PAW datasets, some with fewer semicore shells. Those also gave the guest's force constants, by central differences with the host held still. Its final energies are single points at 500 eV, with the recommended or harder datasets, on a 5×5×5 mesh in the coarse mesh's density (Harris's energy), extrapolated from a smearing of 0.1 eV to none. For those each structure was given any symmetry that it had within 0.1 Å, and stretched to those datasets' lattice, which was relaxed at 800 eV. r²SCAN+rVV10, PBEsol and RPBE gave single points at those structures on the coarse mesh, stretched to each one's own lattice (for r²SCAN+rVV10 only to first order, by the pressure), and take r²SCAN's correction for the mesh and its force constants. Each relaxed its own gases and elements.", "search": "Between them the potentials found 4 forms and tried 66 paths. r²SCAN's runs on those that could matter numbered 4 for single points, 1 for relaxations and 1 for searches for saddles. Each new saddle that converged was followed down to its ends. Twenty random cases were searched again, harder and from another seed but with the same potentials. They gave no path that was over 0.02 eV (1%) lower. The guest may push out a host atom that stays near, but the crystal has no other defect. In a real film, grain boundaries are often much faster than the lattice.", "definitions": "A migration barrier is the highest saddle of the lowest path found on which the guest can travel without end in those directions, over its lowest form. Directions are on the conventional cell's three axes. The diffusivity is a lone interstitial's, from harmonic transition-state theory for each hop found, summed over the crystal's network of them. It counts only the guest's own vibrations, and leaves out the host's, tunnelling, recrossing, expansion, melting and changes of phase. The theory fails where a barrier is under a few kT, and an error of 0.1 eV is 0.75 decades at 400 °C. The activation energy and D₀ are those of the tangent to ln D against 1/kT. The permeability is the interstitials' steady flux times a film's thickness, with 1 bar of each named gas on one side and no guest on the other. It assumes a dilute solution, surfaces in equilibrium with the gases, and that no compound of the guest forms, so under a reactive gas it's only a coefficient, to be scaled down to the guest's real activity. A relaxation volume is the defect's swelling of the crystal at a fixed shape: the rise in the cell's pressure times its volume, over the bulk modulus for an even scaling of the perfect crystal. A free crystal's can differ much where the crystal is anisotropic or its atoms shift under pressure, and a small one even in sign. The strain energy is roughly what the even swelling would release, and hasn't been taken off.", "known_errors": "We found no sound measurement for this sort of guest and host, so these values are unchecked. In tests, a still finer mesh moved barriers by up to 0.04 eV (3%) in eight cases, harder datasets at 600 eV by up to 0.01 eV (1%) in six, and a self-consistent density by as much in five. The fine mesh's own correction can be 0.2 eV (about 10%), so the path that the coarse one chose may not be quite the lowest. The cell's size wasn't tested. Relaxation volumes come from the coarse mesh, and were up to 12% off for five interstitials, and probably about 20% for copper's vacancy, though one doubtful test gave 50%. A hop that seemed to lie well under the highest had only one single point, which can miss its top.", "doubts": ["Some of these results are doubtful; see the notes after them."], "host": {"name": "IrAl", "structure": "CsCl type", "space_group": "Pm-3m (221)", "r²SCAN lattice constants, Å": [2.994, 2.994, 2.994], "r²SCAN bulk modulus, under a uniform stretch with no relaxation, GPa": 253, "supercell": "108 sites, about 13 Å or more from their images", "formation energy, eV per atom": {"r²SCAN": -1.07, "r²SCAN+rVV10": -1.06, "PBEsol": -0.94, "RPBE": -0.94}, "r²SCAN mean Bader charges, e": {"Ir": -2.25, "Al": 2.25}}, "traps": "In r²SCAN, the Al vacancy binds this guest by 4.02 eV. In r²SCAN, the Ir vacancy binds this guest by 4.64 eV. With vacancies in equilibrium, r²SCAN has at most about 10^-30 of the guests as interstitials at 400 °C. So a measured diffusivity would be that much lower, unless the guest moves faster with vacancies, which wasn't calculated. Such traps lower the effective diffusivity, but not the steady permeation by interstitials.", "values": {"migration barrier in all three dimensions, eV": {"static": {"r²SCAN": 0.63, "r²SCAN+rVV10": 0.64, "PBEsol": 0.6, "RPBE": 0.53}, "with zero-point energies": {"r²SCAN": 0.61, "r²SCAN+rVV10": 0.62, "PBEsol": 0.58, "RPBE": 0.52}}, "agreement": "r²SCAN, r²SCAN+rVV10, PBEsol and RPBE put the lowest static barrier from 0.53 to 0.64 eV, a spread of 17% of r²SCAN's value.", "diffusivity": {"log₁₀ D, with D in m²/s": {"100 °C": {"r²SCAN": -15.3, "r²SCAN+rVV10": -15.4, "PBEsol": -14.8, "RPBE": -14.0}, "400 °C": {"r²SCAN": -11.5, "r²SCAN+rVV10": -11.6, "PBEsol": -11.3, "RPBE": -10.8}, "800 °C": {"r²SCAN": -9.8, "r²SCAN+rVV10": -9.8, "PBEsol": -9.6, "RPBE": -9.3}}, "activation energy at 400 °C, eV": {"r²SCAN": 0.62, "r²SCAN+rVV10": 0.64, "PBEsol": 0.59, "RPBE": 0.53}, "log₁₀ D₀ at 400 °C, with D₀ in m²/s": {"r²SCAN": -6.8, "r²SCAN+rVV10": -6.8, "PBEsol": -6.8, "RPBE": -6.8}}, "log₁₀ of the permeability, in atoms m⁻¹ s⁻¹": {"under Cl₂": {"100 °C": {"r²SCAN": -106.6, "r²SCAN+rVV10": -105.3, "PBEsol": -96.2, "RPBE": -97.7}, "400 °C": {"r²SCAN": -51.2, "r²SCAN+rVV10": -50.5, "PBEsol": -45.4, "RPBE": -46.3}, "800 °C": {"r²SCAN": -25.5, "r²SCAN+rVV10": -25.0, "PBEsol": -21.9, "RPBE": -22.4}}, "under HCl and H₂": {"100 °C": {"r²SCAN": -119.9, "r²SCAN+rVV10": -118.5, "PBEsol": -109.0, "RPBE": -110.1}, "400 °C": {"r²SCAN": -58.8, "r²SCAN+rVV10": -58.0, "PBEsol": -52.7, "RPBE": -53.4}, "800 °C": {"r²SCAN": -30.4, "r²SCAN+rVV10": -29.9, "PBEsol": -26.6, "RPBE": -27.0}}}}, "the lowest form, in r²SCAN": {"form": "The guest lies 1.67 Å from the nearest site, which is one of Ir.", "guest's nearest atoms' distances, Å": {"Al": [2.08, 2.08], "Ir": [2.17, 2.17]}, "guest's Bader charge, e": -0.96, "guest's Bader volume, Å³": 13.6, "quanta of the guest's vibrations, meV": [46, 56, 57], "relaxation volume, Å³": 26.7, "strain energy of the fixed cell, eV": 0.39, "atoms around the guest (x y z from it, Å)": "Al -0.99 0.00 -1.84; Al -0.99 0.00 1.84; Ir 1.01 1.92 0.00; Ir 1.01 -1.92 0.00; Al 2.31 0.00 -1.47; Al 2.31 0.00 1.47; Ir -2.43 -1.51 0.00; Ir -2.43 1.51 0.00; Al -0.77 -2.99 1.44; Al -0.77 2.99 -1.44; Al -0.77 2.99 1.44; Al -0.77 -2.99 -1.44; Ir 0.76 -1.52 2.96; Ir 0.76 1.52 -2.96; Ir 0.76 -1.52 -2.96; Ir 0.76 1.52 2.96"}, "the highest saddle for travel in all three dimensions, in r²SCAN": {"on a hop in which": "the guest moves 1.05 Å", "form": "The guest lies 1.57 Å from the nearest site, which is one of Ir.", "guest's nearest atoms' distances, Å": {"Al": [2.08, 2.33, 2.33, 2.68], "Ir": [2.13, 2.13]}, "guest's Bader charge, e": -1.05, "guest's Bader volume, Å³": 14.0, "quanta of the guest's vibrations across the path, meV": [51, 69], "relaxation volume, Å³": 27.5, "strain energy of the fixed cell, eV": 0.41, "atoms around the guest (x y z from it, Å)": "Al -1.47 0.00 1.47; Ir 0.41 2.05 -0.41; Ir 0.41 -2.05 -0.41; Al 1.96 0.00 1.26; Al -1.26 0.00 -1.96; Al 1.90 0.00 -1.90; Ir -2.67 -1.54 -0.34; Ir 0.34 -1.54 2.67; Ir 0.34 1.54 2.67; Ir -2.67 1.54 -0.34; Al -1.19 -3.07 1.19; Al -1.19 3.07 1.19"}, "path": {"about": "These hops can be repeated without end, with any steps between forms that differ by under 0.35 Å, which are taken to have no barrier and aren't listed. Energies here are r²SCAN's with the quicker settings, which can be 0.1 eV or more off, over form A, which is the lowest. A form with no energy wasn't fully relaxed in DFT, and its shape may be a learned potential's.", "forms": {"A": {"energy, eV": 0.0, "form": "The guest lies 1.67 Å from the nearest site, which is one of Ir.", "guest's nearest atoms' distances, Å": {"Al": [2.08, 2.08], "Ir": [2.17, 2.17]}}}, "hops": [{"from": "A", "to": "A", "top, eV": null, "note": "No saddle was shown to join these forms. The path is a learned potential's or a straight one, which DFT checked only by single points."}, {"from": "A", "to": "A", "in which": "the guest moves 1.05 Å", "top, eV": 0.56}]}, "notes_on_the_results": {"doubts": ["In r²SCAN, vacancies of all its elements, in the crystal's own proportions, cost only -0.02 eV each. So the real crystal is probably full of them, and the ideal one may describe it poorly.", "The fixed cell holds 0.39 eV of strain with the lowest interstitial, and in a larger one its energy would probably be lower by half of that or more.", "The fixed cell holds 0.41 eV of strain with the highest saddle, and in a larger one its energy would probably be lower by half of that or more."]}, "run_times": ["a perfect crystal, relaxed in r²SCAN in VASP, 4 runs (1 to 2 atoms): 28 to 86 s each on 32 vCPUs (AMD EPYC, Intel Xeon).", "a perfect crystal, relaxed in PBEsol in VASP, 3 runs (1 to 2 atoms): 27 to 42 s each on 32 vCPUs (AMD EPYC).", "a perfect crystal, relaxed in RPBE in VASP, 3 runs (1 to 2 atoms): 27 to 52 s each on 32 vCPUs (AMD EPYC).", "a perfect crystal, relaxed in r²SCAN+rVV10 in VASP, 3 runs (1 to 2 atoms): 52 to 92 s each on 32 vCPUs (AMD EPYC, Intel Xeon).", "a reference gas, relaxed in r²SCAN in VASP, with its vibrations, 3 runs (2 atoms): 197 to 272 s each on 16 vCPUs (AMD EPYC).", "a reference gas, relaxed in PBEsol in VASP, with its vibrations, 3 runs (2 atoms): 118 to 195 s each on 16 vCPUs (AMD EPYC).", "a reference gas, relaxed in RPBE in VASP, with its vibrations, 3 runs (2 atoms): 90 to 118 s each on 16 vCPUs (AMD EPYC).", "a reference gas, relaxed in r²SCAN+rVV10 in VASP, with its vibrations, 3 runs (2 atoms): 550 to 918 s each on 16 vCPUs (AMD EPYC).", "single points in r²SCAN and r²SCAN+rVV10 in VASP, with Bader charges by critic2, and r²SCAN's levels on the fine mesh, 3 runs (108 to 109 atoms): 1,944 to 3,351 s each on 32 vCPUs (AMD EPYC, Intel Xeon).", "a PBEsol single point in VASP, on the coarse mesh, 3 runs (108 to 109 atoms): 454 to 763 s each on 16 vCPUs (AMD EPYC, Intel Xeon).", "a RPBE single point in VASP, on the coarse mesh, 3 runs (108 to 109 atoms): 495 to 742 s each on 16 vCPUs (AMD EPYC).", "a search for forms and paths with the learned potential PET-OMat-S 1.0, which only proposes structures (109 atoms): 943 s on 8 vCPUs (AMD EPYC).", "a search for forms and paths with the learned potential PET-MAD-S 1.6, which only proposes structures (109 atoms): 451 s on 8 vCPUs (Intel Xeon).", "the choice of the next runs, with any further paths from the learned potential PET-OMat-S 1.0, 3 runs: 1 to 2 s each on 4 vCPUs (AMD EPYC, Intel Xeon).", "a r²SCAN single point in VASP, to screen a proposed structure, 4 runs (109 atoms): 403 to 716 s each on 16 vCPUs (AMD EPYC, Intel Xeon).", "a r²SCAN relaxation in VASP, with the guest's force constants (109 atoms): 3,352 s on 32 vCPUs (AMD EPYC).", "a r²SCAN search for a saddle in VASP, with the guest's force constants and a descent to its ends (109 atoms): 3,974 s on 32 vCPUs (AMD EPYC).", "PBEsol single points in VASP, with and without spin, 2 runs (109 atoms): 1,116 to 1,736 s each on 16 vCPUs (AMD EPYC)."]}